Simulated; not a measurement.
{"subject": "Segregation of Zn to the Σ5 (001) twist boundary of Ir (fcc)", "series": ["Guests at the Σ5 (001) twist boundary of Ir (fcc), in which the guest changes", "Zn at the grain boundaries of Ir (fcc), in which the boundary changes", "Zn at the Σ5 (001) twist boundary of fcc metals, in which the host changes"], "method": "Plane-wave PAW r²SCAN, at a cutoff of 570 eV, with no spin–orbit coupling, zero-point energy or entropy. The periodic cell has 140 sites and one guest for every 0.74 nm² of the boundary, 8.6 Å from its images. Its size is fixed, and its second boundary, whose atoms are held, is 13.7 Å away. The learned potential PET-MAD proposed forms at the boundary from 35 starts. r²SCAN relaxed 7 of those forms, mostly the likeliest to be lowest. The perfect crystal, in a cell of 108 sites, was searched likewise. The starts had the guest both on sites and in holes, and an atom that it replaces goes to the perfect crystal. The boundary has more symmetry than the whole cell, so some of the forms that were relaxed may be near copies. Only the lowest of any that match is listed. A guest beside a vacancy wasn't tried, and a large one may lie lower there. Relaxations ran to 0.015 eV/Å, looser than the program's default, on 5 k-points with a Gaussian smearing of 0.25 eV. Each energy is a single point on 28 k-points, at a smearing of 0.15 eV, with a search for lower electronic states, extrapolated to no smearing. In those the program solves a few k-points and interpolates to the rest, which isn't its default, and the search's trials take a coarser mesh. The other cells' meshes are about as dense. The other methods are such single points on r²SCAN's lowest structures, scaled to their own volume of Ir: PBEsol (330 eV, lengths × 0.9959) and RPBE (330 eV, lengths × 1.011). Neighbours are an element's atoms up to 1.25 times as far as its nearest. A segregation energy is a form's energy less that of the guest's lowest form in the perfect crystal, so a negative one means that the boundary binds it. Whether the guest would dissolve or precipitate isn't tested.", "known_errors": "In our tests on 14 cases in metals, twice the area moved the lowest segregation energy by 0.04 eV on average (6% of the mean size, and at most 0.20 eV), and the change in the work of separation by 0.05 eV on average (5% of the mean size, and at most 0.39 eV). Harder searches on other potentials found a form over 0.05 eV lower, in the bulk or at the boundary, in none of 40 random cases, and on the faces in 1 of 40.", "lab_check": "This sort missed its lab check, of segregation energies in metals. Differences between guests' enthalpies in one metal were off by 0.43 eV, or 139% of their measured size. The median of three of our higher-energy boundaries stood for a polycrystal. Ours is the lowest site's energy at 0 K, while a measurement is made hot, and averages over many sites.", "clean_boundary": {"method": "r²SCAN", "crystal": "fcc", "sigma": 5, "disorientation_deg": 36.87, "energy_J_m2": 1.34, "excess_volume_A": 0.26, "work_of_separation_J_m2": 4.97, "roomiest_hole_radius_A": 2.02, "roomiest_hole_radius_in_the_bulk_A": 1.92, "repeat_in_coincidence_cells": 1, "found_by": "A search of 1,067 trials on interatomic potentials, ranked by the learned PET-MAD, varied the grains' slide, the boundary's number of atoms and its repeat, at the crystal's composition. r²SCAN relaxed the lowest candidates, and this is the lowest of those that ended soundly, or the simplest that ties with it."}, "in_the_perfect_crystal": [{"form": "in place of Ir", "r²SCAN": {"site_without_the_guest": {"neighbours": "12 Ir at a mean 2.72 Å", "Voronoi_volume_A3": 14.2}, "guest_to_neighbours_A": {"Ir": [2.72, 2.72, 2.72, 2.72, 2.72, 2.72, 2.72, 2.72, 2.72, 2.72, 2.72, 2.72]}, "guest_Voronoi_volume_A3": 14.3, "largest_move_of_the_host_A": 0.02, "guest_Bader_charge_e": 0.7}}], "at_the_boundary": [{"form": "in place of Ir, 0.9 Å from the plane (the roomiest site)", "r²SCAN": {"site_without_the_guest": {"neighbours": "12 Ir at a mean 2.80 Å", "Voronoi_volume_A3": 15.9}, "guest_to_neighbours_A": {"Ir": [2.77, 2.77, 2.77, 2.77, 2.77, 2.78, 2.78, 2.78, 2.87, 2.87, 2.87, 2.87]}, "guest_Voronoi_volume_A3": 16.0, "largest_move_of_the_host_A": 0.03, "guest_Bader_charge_e": 0.69, "segregation_energy_eV": -0.33}}, {"form": "in place of Ir, 1.2 Å from the plane", "r²SCAN": {"site_without_the_guest": {"neighbours": "10 Ir at a mean 2.68 Å", "Voronoi_volume_A3": 15.0}, "guest_to_neighbours_A": {"Ir": [2.49, 2.67, 2.68, 2.69, 2.7, 2.71, 2.72, 2.72, 2.76, 2.79]}, "guest_Voronoi_volume_A3": 15.2, "largest_move_of_the_host_A": 0.04, "guest_Bader_charge_e": 0.63, "segregation_energy_eV": -0.3}}, {"form": "in place of Ir, 3.0 Å from the plane (the tightest site)", "r²SCAN": {"site_without_the_guest": {"neighbours": "12 Ir at a mean 2.70 Å", "Voronoi_volume_A3": 13.9}, "guest_to_neighbours_A": {"Ir": [2.66, 2.66, 2.66, 2.66, 2.7, 2.7, 2.7, 2.7, 2.74, 2.74, 2.74, 2.74]}, "guest_Voronoi_volume_A3": 13.9, "largest_move_of_the_host_A": 0.04, "guest_Bader_charge_e": 0.68, "segregation_energy_eV": -0.11}}], "lowest_form": {"segregation_energy_eV": {"r²SCAN": -0.33, "PBEsol": -0.35, "RPBE": -0.37}, "agreement": "The methods agree on the sign. In r²SCAN, PBEsol and RPBE the boundary binds the guest. They span 0.04 eV, or 11% of the largest."}, "cohesion": {"method": "The cell is parted at the weakest cut that was found for the clean boundary (others may be as weak) by 13 Å of vacuum, with a dipole correction, and relaxed. The change in the work of separation is the guest's energy on the faces less that in its lowest form at the boundary (Rice and Wang's measure), so a positive one strengthens it and a negative one embrittles it. This is ideal brittle parting, with no plasticity, and it matters only as far as the guest gathers there. r²SCAN relaxed 3 of the potential's forms on the faces.", "lab_check": "This sort passed its lab check, of the sign of a guest's effect on cohesion in metals. Most of those measurements are loose, and the size of the change is unchecked.", "with_the_guest_in_its_lowest_form_on_or_just_under_either_face": {"form": "added, 1.7 Å beyond the outermost plane of a face", "r²SCAN": {"guest_to_neighbours_A": {"Ir": [2.55, 2.55, 2.55, 2.55]}, "largest_move_of_the_host_A": 0.05, "guest_Bader_charge_e": 0.46, "change_in_work_function_eV": -0.53, "segregation_energy_eV": -1.19}, "change_in_work_of_separation_eV_per_guest": {"r²SCAN": -0.86, "PBEsol": -0.93, "RPBE": -0.83}, "at_this_coverage": {"r²SCAN": {"J_m2": -0.19, "percent_of_the_clean_work": -3.8}}, "agreement": "The methods agree on the sign. In r²SCAN, PBEsol and RPBE it lowers the work of separation of the boundary. They span 0.10 eV, or 11% of the largest."}, "with_the_guest_left_where_that_cut_finds_it": {"form": "in place of Ir, 0.2 Å beyond the outermost plane of a face", "r²SCAN": {"site_without_the_guest": {"neighbours": "8 Ir at a mean 2.68 Å"}, "guest_to_neighbours_A": {"Ir": [2.75, 2.75, 2.75, 2.75, 2.77, 2.77, 2.77, 2.77]}, "largest_move_of_the_host_A": 0.02, "guest_Bader_charge_e": 0.51, "change_in_work_function_eV": -0.15, "segregation_energy_eV": -0.83}, "change_in_work_of_separation_eV_per_guest": {"r²SCAN": -0.49, "PBEsol": -0.57, "RPBE": -0.48}, "at_this_coverage": {"r²SCAN": {"J_m2": -0.11, "percent_of_the_clean_work": -2.1}}, "agreement": "The methods agree on the sign. In r²SCAN, PBEsol and RPBE it lowers the work of this parting, which isn't the easiest. They span 0.09 eV, or 16% of the largest."}}, "structure": {"about": "The lowest form at the boundary, relaxed in r²SCAN, in Å, from the guest outwards. The boundary is normal to z.", "cell": [[6.079, 6.079, 0.0], [-6.079, 6.079, 0.0], [-1.223, -2.433, 27.438]], "atoms": "Zn 0.00 0.00 0.00; Ir 1.23 -2.46 -0.31; Ir -1.22 2.47 -0.31; Ir -2.47 -1.22 -0.31; Ir 1.80 0.60 2.02; Ir 2.47 1.23 -0.31; Ir 0.59 -1.81 2.02; Ir -1.82 -0.60 2.02; Ir -0.61 1.81 2.02; Ir -0.61 -1.80 -2.15; Ir 0.61 1.81 -2.15; Ir -1.81 0.61 -2.15; Ir 1.81 -0.61 -2.15; Ir -3.62 1.22 -0.33; Ir -1.22 -3.62 -0.33; Ir 3.62 -1.22 -0.33; Ir 1.22 3.63 -0.33; Ir -0.01 0.00 3.88; Ir 0.00 0.00 -4.09; Ir 3.03 -3.04 1.72; Ir -3.05 -3.04 1.71; Ir 2.42 -1.23 3.84; Ir 1.22 2.43 3.84; Ir -1.24 -2.43 3.84; Ir -2.44 1.23 3.84; Ir 4.27 -0.60 2.01; Ir 0.59 4.27 2.01; Ir -0.61 -4.27 2.02; Ir -4.28 0.60 2.01; Ir 0.61 -4.26 -2.16; Ir -4.27 -0.61 -2.16; Ir 4.27 0.61 -2.16; Ir -0.61 4.27 -2.16; Ir -3.04 3.04 -2.19; Ir 3.04 3.04 -2.19; Ir 2.43 1.20 -4.09; Ir -1.20 2.43 -4.09; Ir -2.43 -1.20 -4.09; Ir 1.20 -2.43 -4.09; Ir 3.64 1.22 3.85; Ir 1.22 -3.65 3.85; Ir -1.23 3.65 3.84; Ir -3.66 -1.22 3.85; Ir 3.65 -1.21 -4.09; Ir -3.65 1.21 -4.09; Ir -1.21 -3.65 -4.09; Ir 1.21 3.65 -4.09; Ir 0.00 6.08 -0.03; Ir 0.60 -1.84 5.78; Ir -0.61 1.83 5.78; Ir -1.84 -0.60 5.78; Ir 1.83 0.60 5.79; Ir -0.62 -1.82 -6.01; Ir 1.82 -0.62 -6.01; Ir 0.62 1.82 -6.01; Ir -1.82 0.62 -6.01; Ir 4.24 -0.61 5.78; Ir 0.60 4.25 5.78; Ir -0.62 -4.25 5.78; Ir 3.03 -3.04 5.78; Ir -3.05 -3.04 5.78; Ir -4.26 0.61 5.79; Ir -0.01 -6.08 3.88; Ir 0.00 6.08 -4.10; Ir 3.04 3.04 -6.01; Ir -3.04 3.04 -6.01; Ir 0.63 -4.26 -6.01; Ir -4.26 -0.63 -6.01; Ir -0.63 4.26 -6.01; Ir 4.26 0.63 -6.01; Ir -0.01 -0.01 7.71; Ir 0.00 0.00 -7.93; Ir -1.22 -2.42 7.70; Ir 1.20 2.42 7.71; Ir 2.43 -1.22 7.71; Ir -2.43 1.23 7.71; Ir 1.21 -2.43 -7.93; Ir -1.21 2.44 -7.93; Ir 2.43 1.21 -7.93; Ir -2.43 -1.21 -7.93; Ir -1.22 3.65 7.70; Ir 3.65 1.22 7.71; Ir -3.65 -1.21 7.71; Ir 1.20 -3.65 7.71; Ir -3.64 1.20 -7.93; Ir -1.20 -3.64 -7.93; Ir 3.64 -1.20 -7.93; Ir 1.20 3.64 -7.93; Ir -0.62 1.81 9.63; Ir -1.83 -0.60 9.63; Ir 0.61 -1.83 9.63; Ir 1.82 0.61 9.63; Ir -0.01 -6.09 7.71; Ir 0.00 6.08 -7.93; Ir -0.60 -1.81 -9.87; Ir 1.81 -0.60 -9.87; Ir -1.81 0.61 -9.87; Ir 0.60 1.81 -9.87; Ir 3.02 -3.04 9.62; Ir 4.25 -0.60 9.63; Ir -3.06 -3.04 9.62; Ir -0.62 -4.27 9.63; Ir -4.26 0.61 9.63; Ir 3.04 3.04 -9.84; Ir -3.04 3.04 -9.84; Ir 4.27 0.61 -9.87; Ir -0.61 4.27 -9.87; Ir 0.61 -4.27 -9.87; Ir -5.47 -1.83 9.63; Ir 1.81 5.47 -9.87; Ir 0.01 0.00 11.57; Ir -1.22 -2.43 11.53; Ir 2.43 -1.21 11.57; Ir 1.21 2.42 11.57; Ir -2.45 1.21 11.57; Ir 0.00 0.00 -12.01; Ir 1.23 -2.44 -11.70; Ir -2.45 -1.23 -11.70; Ir -1.23 2.45 -11.70; Ir 2.44 1.23 -11.70; Ir -1.22 3.65 11.52; Ir -3.65 -1.21 11.56; Ir 1.21 -3.66 11.56; Ir 3.63 -1.23 -11.70; Ir 1.23 3.64 -11.70; Ir -3.64 1.23 -11.70; Ir -2.45 -4.86 11.57; Ir 4.85 2.45 -11.70; Ir 0.01 -6.08 11.57; Ir 0.00 6.08 -12.01; Ir -1.82 -0.62 13.40; Ir 0.59 -1.84 13.40; Ir -0.62 1.84 13.40; Ir 1.82 0.61 13.70; Ir -0.62 -4.24 13.40; Ir -3.03 -3.03 13.40; Ir 3.05 -3.03 13.40; Ir 4.26 -0.62 13.40; Ir -4.26 0.61 13.70; Ir -5.49 -1.84 13.40"}, "run_times": ["relaxations with the learned potential PET-MAD, which propose the guest's sites, 3 runs (108 to 140 atoms): 73 to 335 s each on 16 vCPUs (AMD EPYC, Intel Xeon).", "r²SCAN relaxation, 3 runs (108 to 109 atoms): 135 to 314 s each on 8 vCPUs (AMD EPYC).", "r²SCAN single point, with a search for lower electronic states, in the DFT code, 8 runs (108 to 140 atoms): 302 to 1,950 s each on 16 vCPUs (AMD EPYC, Intel Xeon, Intel Xeon 6975P-C).", "r²SCAN single point, with a search for lower electronic states, in the DFT code, 3 runs (108 to 140 atoms): 38 to 82 s each on one H200.", "PBEsol stresses of the perfect crystal, for its lattice, in the DFT code (1 atoms): 5 s on 16 vCPUs (AMD EPYC).", "PBEsol single point, with a search for lower electronic states, in the DFT code, 2 runs (108 atoms): 139 to 242 s each on 8 vCPUs (AMD EPYC).", "RPBE stresses of the perfect crystal, for its lattice, in the DFT code (1 atoms): 5 s on 16 vCPUs (AMD EPYC).", "RPBE single point, with a search for lower electronic states, in the DFT code, 2 runs (108 atoms): 145 to 286 s each on 8 vCPUs (AMD EPYC).", "r²SCAN relaxation, 2 runs (140 atoms): 12 to 15 s each on one H200.", "r²SCAN relaxation, 12 runs (140 to 141 atoms): 230 to 1,221 s each on 16 vCPUs (AMD EPYC, AMD EPYC 9755, Intel Xeon, Intel Xeon Platinum 8124M).", "PBEsol single point, with a search for lower electronic states, in the DFT code (140 atoms): 726 s on 16 vCPUs (Intel Xeon).", "PBEsol single point, with a search for lower electronic states, in the DFT code, 2 runs (140 atoms): 26 to 29 s each on one H200.", "RPBE single point, with a search for lower electronic states, in the DFT code (140 atoms): 359 s on 16 vCPUs (AMD EPYC).", "RPBE single point, with a search for lower electronic states, in the DFT code, 2 runs (140 atoms): 28 to 33 s each on one H200.", "r²SCAN single point, with a search for lower electronic states, in the DFT code, in which at least one calculation stopped for want of memory, 2 runs: 152 to 202 s each on 16 vCPUs (AMD EPYC, Intel Xeon).", "r²SCAN single point, with a search for lower electronic states, in the DFT code, 2 runs (140 to 141 atoms): 93 to 94 s each on one H100.", "PBEsol single point, with a search for lower electronic states, in the DFT code, 2 runs (140 to 141 atoms): 30 to 32 s each on one H100.", "RPBE single point, with a search for lower electronic states, in the DFT code, 2 runs (140 to 141 atoms): 29 to 33 s each on one H100."]}